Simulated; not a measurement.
{"material": "Pm-3m LaCd(100) on R-3m CuCrO₂(1-102)", "family": "metals on semiconductors and insulators", "design": {"substrate": "CuCrO2", "film": "LaCd", "fit": 1}, "method": "One abrupt interface between two stoichiometric slabs in vacuum, at 0 K, with the film strained to the substrate. Indices are on the axes of each space group's standard setting. Each crystal was relaxed beforehand in r²SCAN+rVV10 in VASP. The learned potential PET-MAD ranked its faces and endings, and with D3 chose the arrangement, and but for magnetic metals and some other magnets set the film's thinning and inner displacements and each slab's far face, which DFT holds as they are. r²SCAN+rVV10 in our DFT code (PAW, 480 eV, dipole correction) relaxed up to 6 Å on each side of the interface, and the same atoms of each slab alone, for up to three pairs of endings. The values are those of the pair with the highest work of separation less the cost of its two cuts, which is the potential's less what the bare slabs gain in DFT. Band edges are those of the unstrained bulk crystals in HSE06, plus any spin–orbit shift from r²SCAN in VASP, lined up by the atoms' potentials in each slab's middle, and followed to the interface along any field there.", "check_against_measurements": {"summary": "The barriers were compared with published measurements on 249 pairs, whatever face was measured and with a pair's two barriers related by its measured gap, and were 0.45 eV off for electrons and 0.53 for holes (root mean square), with the largest misses on wide gaps. Their differences between two substrates under one metal beat predicting none, though for electrons only narrowly without the gaps of over 5 eV, but those between two metals on one substrate didn't: they were 0.44 eV off against 0.38, though 70% of those measured at 0.2 eV or more had the right sign. The works were compared with those of 62 pairs, mostly from liquid drops on ceramics or glass and then raised by 28% (the median by which the solid metals' calculated surface energies exceed their liquids' measured surface tensions), and were 0.76 J/m² too high on average, most of all on nitrides, SiC and diamond, and their differences were worse than predicting none (1.04 against 0.54 J/m²). The dipole is unchecked. Where two metals' barriers were calculated to differ by 0.65 eV or more, the measured difference was typically a third of that, so a ranking of metals is the calculation's, and may not hold in real contacts. The 25 electron barriers that were calculated at 0.6 eV or less, with 1.5 eV or more for holes, were 0.5 eV too low on average. About a fifth of the library was added after this comparison: most of its magnets, ordered alloys and semimetals, every crystal of over 24 atoms, and those with Pr, Nd or a noble gas. Eleven electron barriers with those metals, seven of them Cr's, were then 0.77 eV off, or 0.43 without Cr on BN, which was 2.2 eV too low. Three more were stopped unfinished.", "properties": {"electron barrier": {"bar": "missed, with an error in a change of substrate of 0.63 eV, against a bar of 0.40 and 1.31 for predicting no change", "least_change_taken_as_resolved": "0.65 eV"}, "hole barrier": {"bar": "missed, with an error in a change of substrate of 0.80 eV, against a bar of 0.40 and 1.71 for predicting no change", "least_change_taken_as_resolved": "0.8 eV"}}, "failed": {"a barrier's change between two metals on one substrate": "an error of 0.44 eV, against a bar of 0.40 and 0.38 for predicting no change", "work of separation": "an error in a change of 1.04 J/m², against a bar of 0.45 and 0.54 for predicting no change"}}, "known_limit": "Against measurements of liquid metals on crystals with a gap, this method's works of separation did worse than predicting no change. They are those of ideal, clean faces, and can be many times the measured ones, above all on diamond, SiC and nitrides.", "warnings": ["HSE06 can miss a magnet's gap by over 1 eV. It makes those of iron(III)'s and chromium(III)'s oxides too wide, and those of manganese(II)'s compounds too narrow.", "Nothing tests how far the two crystals would react in time, or whether this interface could be grown. Other faces, endings or oxygen contents can give very different values."], "caution": "Some of these results are doubtful; see the notes after them.", "substrate": {"formula": "CuCrO2", "space_group": "R-3m", "lattice_lengths_A": [2.933, 2.933, 17.195], "face": "(1-102)", "cells_in_the_ending": 1, "outer_planes_before_relaxing": "O, CuCr at 0.5 Å, O at 1.0 Å, O at 2.4 Å", "on_the_relaxed_bare_face": "each element's outermost atom lies at a depth of 0.0 Å for O, 0.5 Å for Cr and 0.5 Å for Cu", "space_group_note": "The group is that without the spins. The cell was relaxed in a magnetic order of lower symmetry.", "hse06_gap_eV": 3.26, "r2scan_rvv10_gap_without_spin_orbit_coupling_eV": 1.89, "spin_orbit_coupling_included": false, "bare_ionisation_energy_eV": 5.76, "bare_electron_affinity_eV": 2.5}, "film": {"formula": "LaCd", "space_group": "Pm-3m", "lattice_lengths_A": [3.905, 3.905, 3.905], "face": "(100)", "cells_in_the_ending": 1, "outer_planes_before_relaxing": "La, Cd at 2.0 Å", "on_the_relaxed_bare_face": "each element's outermost atom lies at a depth of 0.0 Å for La and 1.9 Å for Cd", "note": "The lattice lengths are the unstrained crystal's, and the bare levels the strained film's.", "bare_work_function_eV": 3.02}, "fit": "5 cells of LaCd(100) on 4 of CuCrO₂(1-102), with [02-1] along [13-41], in 70.8 Å² and 158 atoms; the film is strained by −3.5% and −3.8% in the plane and +6.4% along its normal", "values": {"electron_barrier_eV": 1.18, "hole_barrier_eV": 2.08, "work_of_separation_J_per_m2": 2.3, "shortest_distance_across_A": 2.33, "interface_dipole_eV": -0.66}, "standard_errors": {}, "definitions": {"electron_barrier_eV": "The substrate's conduction edge less the Fermi level.", "hole_barrier_eV": "The Fermi level less the substrate's valence edge.", "work_of_separation_J_per_m2": "The energy to part the interface into two relaxed slabs, with the film still strained.", "shortest_distance_across_A": "The shortest distance between an atom of the substrate and one of the film.", "interface_dipole_eV": "How far joining raises the film's levels against the substrate's, from where a common vacuum level puts them."}, "search": ["the learned potential PET-MAD, with D3's dispersion, relaxed 32 placings of 2 pairs of endings, and has a work of separation of 2.46 J/m² for this one", "CuCrO₂ ends, before relaxing and in one cell of its face, in O, CuCr at 0.5 Å, O at 1.0 Å, O at 2.4 Å", "LaCd ends, before relaxing and in one cell of its face, in La, Cd at 2.0 Å", "the potential has no spin, and was given Ga in place of Cr"], "other_endings": [], "bonding": "shortest distance across 2.33 Å (La–O, the film's atom first); contacts within 1.17 times their covalent radii and 0.7 Å of both atoms' shortest: La–O 16.9 per nm² at 2.33–2.95 Å, Cd–O 1.4 per nm² at 2.43 Å, La–Cu 4.2 per nm² at 2.83–2.95 Å, La–Cr 4.2 per nm² at 2.96–3.10 Å", "magnetism": ["bulk CuCrO₂ is antiferromagnetic, with 2.8 µB on Cr, which came lowest from 4 collinear starts in VASP's r²SCAN before it was relaxed, though another nearly ties with it; longer and non-collinear orders weren't tried, and the real crystal's may differ", "in our DFT code's spheres, which differ from VASP's, its magnetic atoms nearest the interface have 2.6 to 2.8 µB on Cr, against 2.4 µB on Cr at the bare face; inside the slab they have 2.4 µB on Cr", "CuCrO₂'s cells are counted as magnetic ones, and its slab's moments needn't cancel", "CuCrO₂'s edges leave out spin–orbit coupling", "with spins started as in the bulk, the joined cell has 1.8 µB, and its parts 0.0"], "moments_of_the_structures_atoms_bohr_magnetons": [-0.01, 0.01, -2.32, -0.01, 0.01, 2.39, -0.01, 0.0, -0.0, 0.02, -2.4, -0.0, 0.0, 2.4, -0.02, 0.0, -0.0, 0.02, -2.4, -0.0, 0.0, 2.4, -0.01, 0.01, -0.01, 0.02, -2.35, 0.02, -0.02, 2.7, -0.0, -0.0, -0.01, 0.01, -2.32, -0.01, 0.01, 2.39, -0.01, 0.0, -0.0, 0.02, -2.4, -0.0, 0.0, 2.4, -0.02, 0.0, -0.0, 0.02, -2.4, -0.0, 0.0, 2.39, -0.01, 0.01, -0.0, 0.02, -2.33, 0.02, 0.0, 2.79, -0.0, 0.03, -0.01, 0.01, -2.32, -0.01, 0.01, 2.39, -0.01, 0.0, -0.0, 0.02, -2.4, -0.0, 0.0, 2.4, -0.02, 0.0, -0.0, 0.02, -2.4, -0.0, 0.0, 2.4, -0.01, 0.01, -0.01, 0.02, -2.34, 0.02, -0.01, 2.81, -0.01, 0.0, -0.01, 0.01, -2.32, -0.01, 0.01, 2.39, -0.01, 0.0, -0.0, 0.02, -2.4, -0.0, 0.0, 2.4, -0.02, 0.0, -0.0, 0.02, -2.4, -0.0, 0.0, 2.39, -0.01, 0.01, -0.01, 0.02, -2.33, 0.02, -0.0, 2.62, 0.01, 0.0, 0.0, 0.13, -0.02, -0.12, -0.01, 0.01, 0.01, 0.13, -0.02, -0.16, -0.03, 0.02, 0.0, 0.14, 0.0, -0.19, -0.01, -0.02, 0.01, 0.14, -0.0, -0.14, -0.01, -0.02, 0.0, 0.14, -0.01, -0.16, 0.0, 0.06], "structure": {"cell_A": [[5.938, 5.962, 0.0], [-5.938, 5.962, 0.0], [0.0, 0.0, 44.8]], "symbols": "O Cu Cr O O Cr Cu O O Cu Cr O O Cr Cu O O Cu Cr O O Cr Cu O O Cu Cr O O Cr Cu O O Cu Cr O O Cr Cu O O Cu Cr O O Cr Cu O O Cu Cr O O Cr Cu O O Cu Cr O O Cr Cu O O Cu Cr O O Cr Cu O O Cu Cr O O Cr Cu O O Cu Cr O O Cr Cu O O Cu Cr O O Cr Cu O O Cu Cr O O Cr Cu O O Cu Cr O O Cr Cu O O Cu Cr O O Cr Cu O O Cu Cr O O Cr Cu O Cd La Cd La Cd La Cd La Cd La Cd La Cd La Cd La Cd La Cd La Cd La Cd La Cd La Cd La Cd La", "substrate_atoms": 128, "positions_from_the_learned_potential_A": [[2.97, 3.9, 7.25], [2.97, 5.67, 7.82], [-1.48, 8.86, 7.84], [-2.97, 7.5, 8.22], [-1.48, 9.12, 9.76], [-2.97, 7.89, 10.2], [4.46, 4.93, 10.25], [-1.49, 6.7, 10.73], [-2.97, 8.38, 12.14], [2.97, 4.18, 12.66], [-1.48, 7.16, 12.66], [2.97, 5.95, 13.17], [-1.48, 7.68, 14.57], [-2.97, 6.46, 15.09], [-1.48, 9.45, 15.09], [4.45, 5.25, 15.6], [-2.97, 6.98, 17.01], [-2.97, 8.75, 17.52], [4.45, 5.77, 17.52], [2.97, 4.55, 18.03], [-1.48, 6.29, 19.44], [2.97, 5.07, 19.95], [-1.48, 8.05, 19.95], [-1.5, 9.83, 20.52], [2.96, 5.55, 21.91], [-3.05, 7.36, 22.38], [-1.55, 10.35, 22.47], [2.9, 3.13, 23.07], [4.61, 4.81, 24.38], [-3.37, 8.47, 25.01], [-1.27, 6.74, 24.25], [-1.5, 8.22, 25.44], [0.0, 3.9, 7.25], [0.0, 5.67, 7.82], [1.49, 2.9, 7.84], [-0.0, 1.53, 8.22], [1.49, 3.15, 9.76], [-0.0, 1.93, 10.2], [1.49, 4.93, 10.25], [-4.45, 6.7, 10.73], [0.0, 2.41, 12.14], [-0.0, 4.18, 12.66], [-4.45, 7.16, 12.66], [-0.0, 5.95, 13.17], [1.48, 1.72, 14.57], [0.0, 0.5, 15.09], [1.48, 3.48, 15.09], [1.48, 5.25, 15.6], [0.0, 1.02, 17.01], [-0.0, 2.79, 17.52], [1.48, 5.77, 17.52], [-0.0, 4.55, 18.03], [-4.45, 6.29, 19.44], [0.0, 5.07, 19.95], [1.48, 2.09, 19.95], [1.49, 3.87, 20.54], [0.02, 5.55, 21.87], [0.02, 1.4, 22.41], [1.49, 4.41, 22.59], [-0.0, 3.19, 23.0], [1.53, 5.18, 24.4], [-0.22, 2.96, 24.99], [-4.62, 6.55, 24.52], [-4.58, 5.01, 27.22], [0.0, 9.87, 7.25], [0.0, 11.63, 7.82], [1.49, 8.86, 7.84], [-0.0, 7.5, 8.22], [1.49, 9.12, 9.76], [-0.0, 7.89, 10.2], [-4.45, 4.93, 10.25], [1.48, 6.7, 10.73], [-0.0, 8.38, 12.14], [0.0, 10.14, 12.66], [1.48, 7.16, 12.66], [0.0, 11.91, 13.17], [1.48, 7.68, 14.57], [0.0, 6.46, 15.09], [1.48, 9.45, 15.09], [-4.45, 5.25, 15.6], [0.0, 6.98, 17.01], [0.0, 8.75, 17.52], [-4.45, 5.77, 17.52], [-0.0, 10.51, 18.03], [1.48, 6.29, 19.44], [-0.0, 11.03, 19.95], [1.48, 8.05, 19.95], [1.49, 9.83, 20.46], [-0.0, 11.54, 21.87], [0.04, 7.33, 22.24], [1.5, 10.34, 22.32], [-0.02, 9.07, 22.73], [-4.45, 4.62, 24.25], [-0.05, 9.42, 24.57], [1.31, 6.99, 24.65], [0.97, 8.44, 25.85], [-2.97, 3.9, 7.25], [-2.97, 5.67, 7.82], [-1.48, 2.9, 7.84], [2.97, 7.5, 8.22], [-1.48, 3.15, 9.76], [2.97, 7.89, 10.2], [-1.48, 4.93, 10.25], [4.45, 6.7, 10.73], [2.97, 8.38, 12.14], [-2.97, 4.18, 12.66], [4.45, 7.16, 12.66], [-2.97, 5.95, 13.17], [-1.48, 1.72, 14.57], [2.97, 6.46, 15.09], [-1.48, 3.48, 15.09], [-1.48, 5.25, 15.6], [2.97, 6.98, 17.01], [2.97, 8.75, 17.52], [-1.48, 5.77, 17.52], [-2.97, 4.55, 18.03], [4.45, 6.29, 19.44], [-2.97, 5.07, 19.95], [-1.48, 2.09, 19.95], [-1.48, 3.87, 20.49], [-2.96, 5.58, 21.86], [3.01, 7.31, 22.39], [-1.45, 4.38, 22.41], [-2.94, 3.14, 22.79], [-1.57, 4.89, 24.33], [-2.92, 3.45, 24.69], [4.68, 6.72, 24.69], [4.02, 5.85, 27.2], [-0.83, 3.48, 37.55], [-2.02, 5.86, 35.59], [-0.83, 3.48, 33.53], [-2.02, 5.94, 31.41], [-0.84, 3.77, 29.15], [-2.36, 5.66, 26.71], [-3.21, 8.25, 37.55], [1.54, 4.67, 35.59], [-3.2, 8.25, 33.53], [1.47, 4.61, 31.4], [-3.15, 8.3, 29.23], [1.74, 4.92, 26.68], [3.92, 5.86, 37.55], [2.73, 8.25, 35.59], [3.92, 5.87, 33.53], [2.74, 8.25, 31.46], [3.87, 5.76, 29.66], [2.82, 8.05, 27.3], [-4.39, 4.67, 37.55], [0.36, 1.09, 35.59], [-4.39, 4.68, 33.53], [0.35, 1.17, 31.45], [-4.29, 4.65, 29.56], [0.32, 1.14, 27.29], [0.36, 7.05, 37.55], [-0.83, 9.44, 35.59], [0.36, 7.06, 33.53], [-0.78, 9.37, 31.48], [0.28, 6.89, 29.24], [-0.75, 9.61, 27.36]], "relaxed_positions_A": [[2.97, 3.9, 7.25], [2.97, 5.67, 7.82], [-1.48, 8.86, 7.84], [-2.97, 7.5, 8.22], [-1.48, 9.12, 9.76], [-2.97, 7.89, 10.2], [4.46, 4.93, 10.25], [-1.49, 6.7, 10.73], [-2.97, 8.38, 12.14], [2.97, 4.18, 12.66], [-1.48, 7.16, 12.66], [2.97, 5.95, 13.17], [-1.48, 7.68, 14.57], [-2.97, 6.46, 15.09], [-1.48, 9.45, 15.09], [4.45, 5.25, 15.6], [-2.97, 6.98, 17.01], [-2.97, 8.75, 17.52], [4.45, 5.77, 17.52], [2.97, 4.55, 18.03], [-1.48, 6.29, 19.44], [2.97, 5.07, 19.95], [-1.48, 8.05, 19.95], [-1.49, 9.82, 20.45], [2.95, 5.5, 21.9], [-2.98, 7.26, 22.36], [-1.5, 10.25, 22.42], [2.96, 3.06, 22.74], [4.32, 4.7, 24.4], [-3.06, 9.23, 24.75], [-1.22, 6.53, 24.49], [-1.49, 8.17, 25.34], [0.0, 3.9, 7.25], [0.0, 5.67, 7.82], [1.49, 2.9, 7.84], [-0.0, 1.53, 8.22], [1.49, 3.15, 9.76], [-0.0, 1.93, 10.2], [1.49, 4.93, 10.25], [-4.45, 6.7, 10.73], [0.0, 2.41, 12.14], [0.0, 4.18, 12.66], [-4.45, 7.16, 12.66], [0.0, 5.95, 13.17], [1.48, 1.72, 14.57], [0.0, 0.5, 15.09], [1.48, 3.48, 15.09], [1.48, 5.25, 15.6], [0.0, 1.02, 17.01], [0.0, 2.79, 17.52], [1.48, 5.77, 17.52], [0.0, 4.55, 18.03], [-4.45, 6.29, 19.44], [0.0, 5.07, 19.95], [1.48, 2.09, 19.95], [1.48, 3.86, 20.46], [0.0, 5.52, 21.89], [-0.03, 1.31, 22.3], [1.47, 4.26, 22.38], [-0.03, 3.08, 22.67], [1.35, 4.51, 24.54], [-0.22, 3.06, 24.68], [-4.79, 6.91, 24.53], [-5.38, 4.98, 27.13], [0.0, 9.87, 7.25], [0.0, 11.63, 7.82], [1.49, 8.86, 7.84], [-0.0, 7.5, 8.22], [1.49, 9.12, 9.76], [-0.0, 7.89, 10.2], [-4.45, 4.93, 10.25], [1.48, 6.7, 10.73], [0.0, 8.38, 12.14], [0.0, 10.14, 12.66], [1.48, 7.16, 12.66], [0.0, 11.91, 13.17], [1.48, 7.68, 14.57], [0.0, 6.46, 15.09], [1.48, 9.45, 15.09], [-4.45, 5.25, 15.6], [0.0, 6.98, 17.01], [0.0, 8.75, 17.52], [-4.45, 5.77, 17.52], [0.0, 10.51, 18.03], [1.48, 6.29, 19.44], [0.0, 11.03, 19.95], [1.48, 8.05, 19.95], [1.48, 9.82, 20.45], [-0.02, 11.47, 21.89], [0.02, 7.29, 22.31], [1.48, 10.27, 22.4], [0.0, 9.05, 22.75], [-4.39, 4.78, 24.4], [-0.03, 9.46, 24.77], [1.5, 6.41, 24.52], [1.45, 8.15, 25.17], [-2.97, 3.9, 7.25], [-2.97, 5.67, 7.82], [-1.48, 2.9, 7.84], [2.97, 7.5, 8.22], [-1.48, 3.15, 9.76], [2.97, 7.89, 10.2], [-1.48, 4.93, 10.25], [4.45, 6.7, 10.73], [2.97, 8.38, 12.14], [-2.97, 4.18, 12.66], [4.45, 7.16, 12.66], [-2.97, 5.95, 13.17], [-1.48, 1.72, 14.57], [2.97, 6.46, 15.09], [-1.48, 3.48, 15.09], [-1.48, 5.25, 15.6], [2.97, 6.98, 17.01], [2.97, 8.75, 17.52], [-1.48, 5.77, 17.52], [-2.97, 4.55, 18.03], [4.45, 6.29, 19.44], [-2.97, 5.07, 19.95], [-1.48, 2.09, 19.95], [-1.49, 3.86, 20.43], [-2.98, 5.52, 21.88], [2.95, 7.26, 22.35], [-1.5, 4.3, 22.36], [-2.99, 3.08, 22.7], [-1.49, 4.65, 24.37], [-2.98, 3.34, 24.7], [4.37, 6.72, 24.5], [3.18, 5.77, 27.2], [-1.67, 3.39, 37.59], [-2.86, 5.77, 35.64], [-1.66, 3.4, 33.57], [-2.86, 5.78, 31.56], [-1.71, 3.7, 29.28], [-3.19, 5.7, 26.54], [-4.04, 8.16, 37.59], [0.71, 4.58, 35.64], [-4.04, 8.17, 33.57], [0.74, 4.55, 31.43], [-3.9, 8.0, 29.32], [1.04, 4.68, 27.13], [3.08, 5.78, 37.59], [1.89, 8.16, 35.64], [3.09, 5.78, 33.57], [1.87, 8.15, 31.47], [3.14, 5.73, 29.67], [2.01, 7.96, 27.44], [-5.23, 4.58, 37.59], [-0.48, 1.0, 35.64], [-5.23, 4.59, 33.57], [-0.49, 1.13, 31.44], [-5.04, 4.72, 29.52], [-0.59, 1.04, 27.22], [-0.48, 6.97, 37.59], [-1.67, 9.35, 35.64], [-0.48, 6.98, 33.57], [-1.62, 9.33, 31.46], [-0.74, 6.77, 29.24], [-1.44, 9.54, 27.37]], "largest_force_eV_per_A": 0.736}, "notes_on_the_results": {"warnings": ["The joined cell has rearranged, moving an atom of O in CuCrO₂ by 4.0 Å, and another search could end elsewhere.", "The crystals have begun to react or mix, and the values include that. These atoms have lost at least half of their shortest bonds to their own crystal, and are bonded to the other: 2 Cu of CuCrO₂ (from O to La) and 2 O of CuCrO₂ (from Cr to La).", "Relaxation hadn't settled in the joined cell (0.74 eV/Å)."]}, "run_times": ["structure search with the learned potential PET-MAD and D3 (158 atoms): 528 s on 16 vCPUs (AMD EPYC).", "r²SCAN+rVV10 potentials and edges of a bulk crystal in our DFT code (8 atoms): 12 s on 16 vCPUs (AMD EPYC).", "HSE06 band edges of a bulk crystal in our DFT code (8 atoms): 13 s on 16 vCPUs (AMD EPYC).", "r²SCAN+rVV10 relaxation of a slab in our DFT code (158 atoms): 3,817 s on 16 vCPUs (AMD EPYC).", "r²SCAN+rVV10 relaxation of a slab in our DFT code, 3 runs (128 to 158 atoms): 698 to 3,936 s each on 16 vCPUs (Intel Xeon).", "r²SCAN+rVV10 single point of a slab in our DFT code (158 atoms): 3,069 s on 60 vCPUs (Intel Xeon).", "r²SCAN+rVV10 single point of a slab in our DFT code (128 atoms): 379 s on 16 vCPUs (Intel Xeon).", "r²SCAN+rVV10 relaxation of a slab in our DFT code (30 atoms): 297 s on 16 vCPUs (Intel Xeon).", "r²SCAN+rVV10 single point of a slab in our DFT code (30 atoms): 441 s on 16 vCPUs (Intel Xeon)."]}